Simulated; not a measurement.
{"property": "ideal shear strength", "host": "Al3Sc", "host_structure": "L1₂", "load": "shear on (0 0 1) along [1 0 0]", "series": ["Ideal strengths of L1₂ Al3Sc", "The ideal strength of L1₂ crystals in shear on (0 0 1) along [1 0 0]"], "definition": "The crystal's (0 0 1) planes, whose normal is z, are sheared evenly towards [1 0 0], which is x, with its atoms and the other five stresses relaxed. The ideal strength is the first peak of the true stress against the engineering strain, along a path that keeps the cell's periodicity and the symmetry that the load leaves. It is an upper bound for a crystal with no defects, and real ones usually fail far below it.", "method": "r²SCAN, PBEsol and RPBE each relaxed the crystal and followed its own path, in VASP 6.6.1 (a patched build), in a cell of 4 atoms with 2,662 k-points and Methfessel–Paxton smearing of 0.2 eV. All values are from plane waves to 600 eV and the PAW datasets Al and Sc_sv_GW. Stresses were corrected for the basis's Pulay stress. An optimiser of ours relaxed whatever the load's symmetry leaves free, until what was left should change the stress by about 1% or 0.02 GPa, though a point, even the peak, can be some 6% high where the crystal is about to give way. The highest point was then nudged, within that symmetry, and relaxed again more tightly. A fall of under 2% or 0.12 GPa isn't counted as a peak. The peak is the highest calculated point, so its strain can be off by half a step, and its stress can be about 2% low. The runs had no spin, and at the highest stress a start from parallel moments found no lower state. r²SCAN's path was tested near its highest stress, and further back if it was unstable there. The test took the phonons by finite displacements (Phonopy), at the 8 wavevectors of a supercell of 32 atoms with 128 k-points, and long waves in every direction from the elastic constants under that stress. It misses instabilities at other wavevectors, and any that has healed by that strain. Wavevectors are in the conventional cell's reciprocal vectors. There is no spin–orbit coupling, zero-point motion or temperature.", "known_errors": "On the cases calculated so far, the main method missed its check against published measurements, most of them taken from abstracts or at second hand: a crystal's lowest limit in shear differed from the stress at an indenter's first pop-in by 38% (1.9 GPa) at the median of 22 crystals, and was the higher in 12, and the order was right in 83% of the pairs whose measurements differ by over 30%. In a sample of cases, a finer k-mesh with less smearing moved most peaks by under 1%, but several metals' by up to 7%. Where a curve pauses, the mesh can also decide whether that pause counts as the first peak, and so change the value severalfold. Single points in a second code, our DFT code, on the same structures gave most peak stresses within 2%, and all over 1 GPa within 6%. A metal's first slope is less certain than its peak. ", "peak_stress_GPa": {"r2SCAN": 11.5, "PBEsol": 10.6, "RPBE": 9.37}, "agreement": "The methods span 2.13 GPa, or 20% of their mean size.", "strain_at_the_peak_percent": {"r2SCAN": 29.8, "PBEsol": 28.0, "RPBE": 29.8}, "how_the_path_ends": {"r2SCAN and RPBE": "The stress falls steeply or the crystal gives way between the peak and a strain of 30.6%.", "PBEsol": "The stress passes through a smooth peak."}, "earlier_instability": "In r²SCAN the path becomes unstable at about 23.4% strain and 10.7 GPa, which is 93% of its highest stress, by a soft phonon at q = (0.5, 0.5, 0.5). Beyond that the crystal would leave this path. It may fail there, or turn into a less symmetric form that carries more, which wasn't followed.", "peak_stress_over_modulus_under_this_load_r2SCAN": 0.132, "unstrained_crystal": {"space_group": "Pm-3m (221)", "conventional_cell_to_which_the_indices_refer": {"r2SCAN": {"a_ang": 4.083}, "PBEsol": {"a_ang": 4.073}, "RPBE": {"a_ang": 4.136}}, "modulus_under_this_load_from_the_elastic_constants_r2SCAN_GPa": 87, "the_same_from_a_parabola_through_the_path's_first_three_points_r2SCAN_GPa": 89, "structure_r2SCAN": {"cell_ang": [[4.083, 0.0, 0.0], [0.0, 4.083, 0.0], [0.0, 0.0, 4.083]], "atoms_ang": ["Al 0.000 2.041 2.041", "Al 2.041 0.000 2.041", "Al 2.041 2.041 0.000", "Sc 0.000 0.000 0.000"]}}, "path_r2SCAN": {"columns": ["strain_percent", "stress_GPa", "energy_meV_per_atom", "volume_change_percent", "strain_along_z_percent", "the_Al–Al_bond_that_stretches_most_ang"], "rows": ["0.0 | 0.0 | 0.0 | 0.0 | 0.0 | 2.887", "1.4 | 1.21 | 0.9 | 0.0 | 0.0 | 2.908", "3.5 | 2.94 | 5.6 | 0.1 | 0.1 | 2.94", "7.0 | 5.51 | 21.3 | 0.5 | 0.5 | 3.0", "10.5 | 7.7 | 45.9 | 1.2 | 1.3 | 3.069", "14.0 | 8.76 | 75.9 | 2.2 | 2.6 | 3.149", "17.5 | 9.55 | 108.4 | 3.3 | 3.6 | 3.232", "21.0 | 10.2 | 143.1 | 4.4 | 4.6 | 3.316", "24.5 | 10.9 | 179.7 | 5.5 | 5.7 | 3.403", "28.0 | 11.5 | 217.5 | 6.6 | 6.9 | 3.493", "29.8 | 11.5 | 235.9 | 7.0 | 7.5 | 3.543"]}, "tests_of_stability_r2SCAN": {"columns": ["strain_percent", "lowest_phonon", "stiffness_of_the_softest_long_wave_GPa"], "rows": ["17.5 | 2.14 THz at q = (0.5, 0.5, 0.5) | 13.1", "21.0 | 1.32 THz at q = (0.5, 0.5, 0.5) | 12.6", "24.5 | 0.92i THz at q = (0.5, 0.5, 0.5) | 7.4", "28.0 | 1.91i THz at q = (0.5, 0.5, 0.5) | 3.9"]}, "path_PBEsol_strain_percent_and_stress_GPa": "0.0 0.0; 1.4 1.13; 3.5 2.75; 7.0 5.17; 10.5 7.24; 14.0 8.25; 17.5 8.93; 21.0 9.59; 24.5 10.2; 28.0 10.6; 28.9 10.6", "path_RPBE_strain_percent_and_stress_GPa": "0.0 0.0; 1.4 0.99; 3.5 2.4; 7.0 4.49; 10.5 6.12; 14.0 6.93; 17.5 7.64; 21.0 8.28; 24.5 8.9; 28.0 9.37; 29.8 9.37", "at_the_highest_stress_r2SCAN": {"space_group": "P2/m (10)", "stresses_xx_yy_zz_yz_xz_xy_GPa_tension_positive": [-0.01, -0.01, 0.0, 0.0, 11.5, 0.0], "bonds_in_the_cell_with_their_lengths_unstrained_and_here_ang": ["2 Al–Al: 2.89 to 3.54", "2 Al–Sc: 2.89 to 3.54", "4 Al–Sc: 2.89 to 2.97", "4 Al–Al: 2.89 to 2.97", "4 Al–Al: 2.89 to 2.89", "4 Al–Sc: 2.89 to 2.89", "2 Al–Al: 2.89 to 2.70", "2 Al–Sc: 2.89 to 2.70"], "structure": {"cell_ang": [[4.348, 0.0, 0.0], [0.0, 3.814, 0.0], [1.215, 0.0, 4.391]], "atoms_ang": ["Al 0.607 1.907 2.195", "Al 2.781 0.000 2.195", "Al 2.174 1.907 0.000", "Sc 0.000 0.000 0.000"]}}, "run_times": ["r²SCAN relaxation of the crystal, in VASP (4 atoms): 341 s on 16 vCPUs (AMD EPYC).", "r²SCAN relaxations along the path, in VASP, 3 runs (4 atoms): 1,150 to 1,801 s each on 16 vCPUs (AMD EPYC).", "r²SCAN single point at the peak, and a trial of moments, in VASP (4 atoms): 600 s on 16 vCPUs (AMD EPYC).", "r²SCAN phonons and stiffness of the unstrained crystal, in VASP (32 atoms): 1,133 s on 32 vCPUs (AMD EPYC).", "r²SCAN phonons and stiffness of the strained crystal, in VASP, 4 runs (32 atoms): 5,578 to 7,096 s each on 32 vCPUs (AMD EPYC, Intel Xeon).", "PBEsol relaxation of the crystal, in VASP (4 atoms): 27 s on 16 vCPUs (AMD EPYC).", "PBEsol relaxations along the path, in VASP, 2 runs (4 atoms): 224 to 1,341 s each on 16 vCPUs (AMD EPYC, Intel Xeon).", "RPBE relaxation of the crystal, in VASP (4 atoms): 42 s on 16 vCPUs (Intel Xeon).", "RPBE relaxations along the path, in VASP, 2 runs (4 atoms): 470 to 1,250 s each on 16 vCPUs (AMD EPYC)."]}